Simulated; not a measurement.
{"material": "R-3m RbSmSe₂(11-20) on P4₂/mmc PtS(112)", "family": "junctions of semiconductors and insulators", "design": {"substrate": "PtS", "film": "RbSmSe2", "fit": 1}, "method": "One abrupt interface between two stoichiometric slabs in vacuum, at 0 K, with the film strained to the substrate. Indices are on the axes of each space group's standard setting. Each crystal was relaxed beforehand in r²SCAN+rVV10 in VASP. The learned potential PET-MAD ranked its faces and endings, and with D3 chose the arrangement, and but for magnetic metals and some other magnets set the film's thinning and inner displacements and each slab's far face, which DFT holds as they are. r²SCAN+rVV10 in our DFT code (PAW, 480 eV, dipole correction) relaxed up to 6 Å on each side of the interface, and the same atoms of each slab alone, for up to three pairs of endings. The values are those of the pair with the highest work of separation less the cost of its two cuts, which is the potential's less what the bare slabs gain in DFT. Band edges are those of the unstrained bulk crystals in HSE06, plus any spin–orbit shift from r²SCAN in VASP, lined up by the atoms' potentials in each slab's middle, and followed to the interface along any field there.", "check_against_measurements": {"summary": "The valence offsets were compared with published measurements on 103 pairs, whatever face was measured, and the conduction offsets on 40, many of them derived from measured gaps. They were 0.91 and 0.93 eV off (root mean square). Half of the valence offsets were within 0.38 eV, but 19 missed by over 1 eV, and the worst by 3.9 eV. Sorted afterwards, those with a face that is said to be made neutral by a partly filled plane, or with a warning of a field, did no better than predicting no change, and those with a gap of over 6 eV were about 1.2 eV off. The work and the dipole are unchecked. About a fifth of the library was added after this comparison: most of its magnets, ordered alloys and semimetals, every crystal of over 24 atoms, and those with Pr, Nd or a noble gas.", "properties": {"valence offset": {"bar": "missed, with a mean error in a change of 0.92 eV, against a bar of 0.35 and 1.76 for predicting no change", "least_change_taken_as_resolved": "0.95 eV"}, "conduction offset": {"bar": "missed, with a mean error in a change of 0.70 eV, against a bar of 0.35 and 1.42 for predicting no change", "least_change_taken_as_resolved": "0.95 eV"}}}, "known_limit": "Where our DFT code holds a lanthanide's 4f shell in the core, it uses pslibrary's PAW files with an added f projector. That projector was set by agreement with VASP, so a repeat in VASP isn't wholly independent.", "warnings": ["The 4f electrons of Sm are held in the core, as for a trivalent atom, by pslibrary's PAW files with an added f projector that was set by agreement with VASP.", "Nothing tests how far the two crystals would react in time, or whether this interface could be grown. Other faces, endings or oxygen contents can give very different values."], "substrate": {"formula": "PtS", "space_group": "P4_2/mmc", "lattice_lengths_A": [3.476, 3.476, 6.121], "face": "(112)", "cells_in_the_ending": 1, "outer_planes_before_relaxing": "Pt₂S₂, Pt₂S₂ at 1.9 Å", "on_the_relaxed_bare_face": "each element's outermost atom lies at a depth of 0.0 Å for S and 0.3 Å for Pt", "hse06_gap_eV": 1.57, "r2scan_rvv10_gap_without_spin_orbit_coupling_eV": 0.8, "spin_orbit_coupling_included": true, "bare_ionisation_energy_eV": 6.02, "bare_electron_affinity_eV": 4.45}, "film": {"formula": "RbSmSe2", "space_group": "R-3m", "lattice_lengths_A": [4.289, 4.289, 23.726], "face": "(11-20)", "cells_in_the_ending": 1, "outer_planes_before_relaxing": "RbSmSe₂, RbSmSe₂ at 2.1 Å", "on_the_relaxed_bare_face": "each element's outermost atom lies at a depth of 0.0 Å for Rb, 0.2 Å for Se and 0.7 Å for Sm", "note": "The lattice lengths are the unstrained crystal's, and the bare levels the strained film's.", "hse06_gap_eV": 2.51, "r2scan_rvv10_gap_without_spin_orbit_coupling_eV": 2.19, "spin_orbit_coupling_included": true, "bare_ionisation_energy_eV": 4.92, "bare_electron_affinity_eV": 2.4}, "fit": "2 cells of RbSmSe₂(11-20) on 3 of PtS(112), with [2-201] along [20-1], in 115.8 Å² and 216 atoms; the film is strained by −0.7% and −0.7% in the plane and +0.5% along its normal", "values": {"valence_offset_eV": -0.44, "conduction_offset_eV": 0.5, "work_of_separation_J_per_m2": 0.97, "shortest_distance_across_A": 2.5, "interface_dipole_eV": -1.55, "alignment": "straddling (type I), with the lower conduction edge in PtS and the higher valence edge in PtS"}, "standard_errors": {}, "definitions": {"valence_offset_eV": "The film's valence edge less the substrate's.", "conduction_offset_eV": "The film's conduction edge less the substrate's.", "work_of_separation_J_per_m2": "The energy to part the interface into two relaxed slabs, with the film still strained.", "shortest_distance_across_A": "The shortest distance between an atom of the substrate and one of the film.", "interface_dipole_eV": "How far joining raises the film's levels against the substrate's, from where a common vacuum level puts them."}, "search": ["the learned potential PET-MAD, with D3's dispersion, relaxed 32 placings, and has a work of separation of 1.13 J/m² for this one", "PtS ends, before relaxing and in one cell of its face, in Pt₂S₂, Pt₂S₂ at 1.9 Å", "RbSmSe₂ ends, before relaxing and in one cell of its face, in RbSmSe₂, RbSmSe₂ at 2.1 Å", "the potential has no spin, and was given Y in place of Sm"], "other_endings": [], "bonding": "shortest distance across 2.50 Å (Se–Pt, the film's atom first); contacts within 1.17 times their covalent radii and 0.7 Å of both atoms' shortest: Se–Pt 3.5 per nm² at 2.50–2.55 Å, Sm–S 2.6 per nm² at 2.74–3.42 Å, Rb–S 2.6 per nm² at 2.93–3.47 Å, Sm–Pt 1.7 per nm² at 3.19–3.51 Å, Rb–Pt 0.9 per nm² at 3.34 Å", "structure": {"cell_A": [[4.916, 7.851, 0.0], [-9.833, 7.851, 0.0], [0.0, 0.0, 53.76]], "symbols": "Pt Pt S S Pt Pt S S Pt Pt S S Pt Pt S S Pt Pt S S Pt Pt S S Pt Pt S S Pt Pt S S Pt Pt S S Pt Pt S S Pt Pt S S Pt Pt S S Pt Pt S S Pt Pt S S Pt Pt S S Pt Pt S S Pt Pt S S Pt Pt S S Pt Pt S S Pt Pt S S Pt Pt S S Pt Pt S S Pt Pt S S Pt Pt S S Pt Pt S S Pt Pt S S Pt Pt S S Pt Pt S S Pt Pt S S Pt Pt S S Pt Pt S S Pt Pt S S Pt Pt S S Pt Pt S S Pt Pt S S Pt Pt S S Rb Sm Se Se Rb Sm Se Se Rb Sm Se Se Rb Sm Se Se Rb Sm Se Se Rb Sm Se Se Rb Sm Se Se Rb Sm Se Se Rb Sm Se Se Rb Sm Se Se Rb Sm Se Se Rb Sm Se Se Rb Sm Se Se Rb Sm Se Se Rb Sm Se Se Rb Sm Se Se Rb Sm Se Se Rb Sm Se Se", "substrate_atoms": 144, "positions_from_the_learned_potential_A": [[-3.9, 9.61, 6.96], [-3.49, 13.54, 6.96], [-4.84, 11.66, 6.65], [-2.56, 7.74, 6.66], [-1.17, 8.31, 8.44], [-1.29, 12.24, 8.44], [-2.43, 10.24, 8.54], [-4.95, 14.16, 8.55], [-3.72, 14.6, 10.45], [-3.66, 10.67, 10.45], [-4.91, 8.73, 10.43], [-2.47, 12.66, 10.43], [-6.15, 5.23, 12.33], [-1.23, 9.16, 12.33], [-7.37, 7.2, 12.33], [-4.92, 11.12, 12.33], [-3.69, 11.55, 14.24], [-8.6, 7.62, 14.24], [-4.92, 13.51, 14.24], [-2.46, 9.58, 14.24], [-1.23, 10.01, 16.16], [-6.15, 6.08, 16.16], [-2.46, 11.97, 16.16], [-4.92, 8.04, 16.16], [-3.69, 8.47, 18.08], [-3.69, 12.39, 18.08], [-4.92, 10.43, 18.08], [-7.37, 6.5, 18.08], [-6.15, 6.93, 19.99], [-1.23, 10.85, 19.99], [-2.46, 8.89, 19.99], [-4.92, 12.82, 19.99], [-3.69, 13.24, 21.91], [-3.69, 9.31, 21.91], [-4.92, 15.2, 21.91], [-2.46, 11.28, 21.91], [-1.27, 11.68, 23.84], [-6.14, 7.77, 23.85], [-2.46, 13.67, 23.84], [-4.88, 9.72, 23.85], [-3.58, 10.08, 25.77], [-3.76, 14.13, 25.69], [-4.83, 12.08, 25.74], [-2.42, 8.1, 25.77], [-0.87, 8.47, 27.59], [-1.19, 12.32, 27.75], [-2.28, 10.32, 27.68], [-5.22, 14.59, 27.45], [1.02, 1.76, 6.96], [1.43, 5.69, 6.96], [0.08, 3.81, 6.65], [-7.47, 7.74, 6.66], [-6.09, 8.31, 8.44], [-6.21, 12.24, 8.44], [-7.35, 10.24, 8.54], [-0.04, 6.31, 8.55], [1.19, 6.75, 10.45], [1.26, 2.82, 10.45], [0.01, 0.88, 10.43], [2.45, 4.8, 10.43], [-6.15, 13.08, 12.33], [-6.15, 9.16, 12.33], [2.46, 7.2, 12.33], [0.0, 3.27, 12.33], [1.23, 3.69, 14.24], [1.23, 7.62, 14.24], [0.0, 5.66, 14.24], [-7.37, 9.58, 14.24], [-6.15, 10.01, 16.16], [3.69, 6.08, 16.16], [2.46, 4.12, 16.16], [0.0, 0.19, 16.16], [-8.6, 8.47, 18.08], [1.23, 4.54, 18.08], [0.0, 2.58, 18.08], [2.46, 6.5, 18.08], [3.69, 6.93, 19.99], [-6.15, 10.85, 19.99], [-7.37, 8.89, 19.99], [0.0, 4.96, 19.99], [1.23, 5.39, 21.91], [-8.6, 9.31, 21.91], [0.0, 7.35, 21.91], [-7.37, 11.28, 21.91], [-6.1, 11.69, 23.82], [3.69, 7.81, 23.78], [2.49, 5.82, 23.78], [-0.03, 1.92, 23.79], [1.19, 2.32, 25.69], [1.31, 6.26, 25.73], [-0.0, 4.34, 25.68], [-7.4, 8.21, 25.75], [-6.14, 8.62, 27.66], [-6.42, 12.67, 27.27], [-7.39, 10.61, 27.55], [0.43, 6.62, 27.84], [1.02, 9.61, 6.96], [-3.49, 5.69, 6.96], [0.08, 11.66, 6.65], [2.36, 7.74, 6.66], [3.74, 8.31, 8.44], [-1.29, 4.39, 8.44], [-2.43, 2.39, 8.54], [-4.95, 6.31, 8.55], [-3.72, 6.75, 10.45], [1.26, 10.67, 10.45], [0.01, 8.73, 10.43], [-2.47, 4.8, 10.43], [-1.23, 5.23, 12.33], [-1.23, 1.31, 12.33], [-2.46, 7.2, 12.33], [0.0, 11.12, 12.33], [-3.69, 3.69, 14.24], [-3.69, 7.62, 14.24], [-4.92, 5.66, 14.24], [2.46, 9.58, 14.24], [-1.23, 2.15, 16.16], [-1.23, 6.08, 16.16], [-2.46, 4.12, 16.16], [0.0, 8.04, 16.16], [1.23, 8.47, 18.08], [-3.69, 4.54, 18.08], [0.0, 10.43, 18.08], [-2.46, 6.5, 18.08], [-1.23, 6.93, 19.99], [-1.23, 3.0, 19.99], [2.46, 8.89, 19.99], [-4.92, 4.96, 19.99], [-3.69, 5.39, 21.91], [1.23, 9.31, 21.91], [-4.92, 7.35, 21.91], [-2.46, 3.42, 21.91], [-1.27, 3.87, 23.83], [-1.22, 7.74, 23.85], [-2.51, 5.82, 23.85], [-0.0, 9.73, 23.84], [1.25, 10.26, 25.72], [-3.8, 6.24, 25.74], [-4.99, 4.29, 25.75], [2.47, 8.3, 25.66], [3.38, 8.66, 27.71], [-0.73, 4.54, 27.83], [-2.49, 2.96, 27.7], [-5.0, 6.59, 27.72], [-4.68, 14.51, 47.11], [0.24, 10.58, 46.37], [2.5, 9.15, 46.88], [-2.03, 12.02, 46.87], [1.47, 6.66, 44.81], [-0.99, 2.73, 44.87], [-1.06, 8.94, 44.63], [-3.39, 4.37, 44.63], [-4.68, 14.51, 42.56], [0.24, 10.59, 42.5], [2.68, 9.07, 42.61], [-2.21, 12.1, 42.61], [1.46, 6.66, 40.51], [-0.99, 2.73, 40.51], [-0.99, 9.0, 40.51], [-3.45, 4.32, 40.51], [-4.68, 14.51, 38.35], [0.23, 10.58, 38.35], [2.69, 9.0, 38.35], [-2.22, 12.17, 38.35], [1.46, 6.66, 36.2], [-0.99, 2.73, 36.2], [-0.99, 9.0, 36.2], [-3.45, 4.32, 36.2], [-4.68, 14.53, 34.11], [0.2, 10.57, 34.02], [2.64, 9.0, 34.2], [-2.24, 12.12, 34.06], [1.38, 6.63, 32.03], [-1.07, 2.66, 32.06], [-1.03, 8.98, 31.9], [-3.46, 4.14, 31.93], [-4.2, 14.45, 30.19], [0.35, 10.31, 29.66], [2.9, 8.73, 30.16], [-1.82, 12.23, 30.15], [-2.22, 6.66, 47.11], [-7.14, 10.58, 46.37], [-4.87, 9.15, 46.88], [0.43, 4.17, 46.87], [-5.91, 6.66, 44.81], [-3.45, 10.58, 44.87], [-8.43, 8.94, 44.63], [-5.84, 12.22, 44.63], [-2.22, 6.66, 42.56], [-7.14, 10.59, 42.5], [-4.69, 9.07, 42.61], [0.24, 4.25, 42.61], [-5.91, 6.66, 40.51], [-3.45, 10.58, 40.51], [-8.37, 9.0, 40.51], [-5.91, 12.17, 40.51], [-2.22, 6.66, 38.35], [-7.14, 10.58, 38.35], [-4.68, 9.0, 38.35], [0.23, 4.32, 38.35], [-5.91, 6.66, 36.2], [-3.45, 10.58, 36.2], [-8.37, 9.0, 36.2], [-5.91, 12.17, 36.2], [-2.21, 6.6, 33.99], [-7.11, 10.6, 34.16], [-4.64, 9.08, 34.1], [0.25, 4.26, 34.18], [-5.72, 6.77, 31.99], [-3.43, 10.57, 31.82], [-8.34, 9.07, 32.14], [-5.89, 12.2, 32.08], [-2.54, 6.67, 29.71], [-7.29, 10.74, 30.18], [-4.95, 9.25, 29.82], [0.04, 4.34, 30.18]], "relaxed_positions_A": [[-3.9, 9.61, 6.96], [-3.49, 13.54, 6.96], [-4.84, 11.66, 6.65], [-2.56, 7.74, 6.66], [-1.17, 8.31, 8.44], [-1.29, 12.24, 8.44], [-2.43, 10.24, 8.54], [-4.95, 14.16, 8.55], [-3.72, 14.6, 10.45], [-3.66, 10.67, 10.45], [-4.91, 8.73, 10.43], [-2.47, 12.66, 10.43], [-6.15, 5.23, 12.33], [-1.23, 9.16, 12.33], [-7.37, 7.2, 12.33], [-4.92, 11.12, 12.33], [-3.69, 11.55, 14.24], [-8.6, 7.62, 14.24], [-4.92, 13.51, 14.24], [-2.46, 9.58, 14.24], [-1.23, 10.01, 16.16], [-6.15, 6.08, 16.16], [-2.46, 11.97, 16.16], [-4.92, 8.04, 16.16], [-3.69, 8.47, 18.08], [-3.69, 12.39, 18.08], [-4.92, 10.43, 18.08], [-7.37, 6.5, 18.08], [-6.15, 6.93, 19.99], [-1.23, 10.85, 19.99], [-2.46, 8.89, 19.99], [-4.92, 12.82, 19.99], [-3.69, 13.24, 21.91], [-3.69, 9.31, 21.91], [-4.92, 15.2, 21.91], [-2.46, 11.28, 21.91], [-1.25, 11.69, 23.85], [-6.12, 7.75, 23.86], [-2.46, 13.66, 23.85], [-4.9, 9.72, 23.86], [-3.61, 10.12, 25.77], [-3.76, 14.12, 25.71], [-4.85, 12.1, 25.72], [-2.49, 8.14, 25.73], [-0.93, 8.42, 27.37], [-1.2, 12.33, 27.76], [-2.28, 10.31, 27.7], [-5.15, 14.56, 27.57], [1.02, 1.76, 6.96], [1.43, 5.69, 6.96], [0.08, 3.81, 6.65], [-7.47, 7.74, 6.66], [-6.09, 8.31, 8.44], [-6.21, 12.24, 8.44], [-7.35, 10.24, 8.54], [-0.04, 6.31, 8.55], [1.19, 6.75, 10.45], [1.26, 2.82, 10.45], [0.01, 0.88, 10.43], [2.45, 4.8, 10.43], [-6.15, 13.08, 12.33], [-6.15, 9.16, 12.33], [2.46, 7.2, 12.33], [0.0, 3.27, 12.33], [1.23, 3.69, 14.24], [1.23, 7.62, 14.24], [0.0, 5.66, 14.24], [-7.37, 9.58, 14.24], [-6.15, 10.01, 16.16], [3.69, 6.08, 16.16], [2.46, 4.12, 16.16], [0.0, 0.19, 16.16], [-8.6, 8.47, 18.08], [1.23, 4.54, 18.08], [0.0, 2.58, 18.08], [2.46, 6.5, 18.08], [3.69, 6.93, 19.99], [-6.15, 10.85, 19.99], [-7.37, 8.89, 19.99], [0.0, 4.96, 19.99], [1.23, 5.39, 21.91], [-8.6, 9.31, 21.91], [0.0, 7.35, 21.91], [-7.37, 11.28, 21.91], [-6.11, 11.69, 23.84], [3.71, 7.8, 23.8], [2.5, 5.82, 23.79], [-0.0, 1.91, 23.8], [1.23, 2.3, 25.7], [1.35, 6.22, 25.73], [0.01, 4.3, 25.69], [-7.37, 8.19, 25.78], [-6.12, 8.6, 27.71], [-6.33, 12.61, 27.34], [-7.34, 10.59, 27.54], [0.28, 6.57, 27.71], [1.02, 9.61, 6.96], [-3.49, 5.69, 6.96], [0.08, 11.66, 6.65], [2.36, 7.74, 6.66], [3.74, 8.31, 8.44], [-1.29, 4.39, 8.44], [-2.43, 2.39, 8.54], [-4.95, 6.31, 8.55], [-3.72, 6.75, 10.45], [1.26, 10.67, 10.45], [0.01, 8.73, 10.43], [-2.47, 4.8, 10.43], [-1.23, 5.23, 12.33], [-1.23, 1.31, 12.33], [-2.46, 7.2, 12.33], [0.0, 11.12, 12.33], [-3.69, 3.69, 14.24], [-3.69, 7.62, 14.24], [-4.92, 5.66, 14.24], [2.46, 9.58, 14.24], [-1.23, 2.15, 16.16], [-1.23, 6.08, 16.16], [-2.46, 4.12, 16.16], [0.0, 8.04, 16.16], [1.23, 8.47, 18.08], [-3.69, 4.54, 18.08], [0.0, 10.43, 18.08], [-2.46, 6.5, 18.08], [-1.23, 6.93, 19.99], [-1.23, 3.0, 19.99], [2.46, 8.89, 19.99], [-4.92, 4.96, 19.99], [-3.69, 5.39, 21.91], [1.23, 9.31, 21.91], [-4.92, 7.35, 21.91], [-2.46, 3.42, 21.91], [-1.24, 3.86, 23.81], [-1.25, 7.76, 23.84], [-2.5, 5.81, 23.85], [-0.0, 9.73, 23.84], [1.25, 10.21, 25.74], [-3.79, 6.23, 25.77], [-4.98, 4.27, 25.77], [2.52, 8.26, 25.71], [3.37, 8.61, 27.78], [-0.78, 4.48, 27.83], [-2.51, 2.87, 27.74], [-4.96, 6.57, 27.77], [-4.7, 14.54, 47.36], [0.22, 10.61, 46.62], [2.48, 9.18, 47.12], [-2.05, 12.06, 47.12], [1.45, 6.69, 45.05], [-1.01, 2.76, 45.11], [-1.08, 8.97, 44.88], [-3.41, 4.4, 44.88], [-4.7, 14.54, 42.8], [0.22, 10.62, 42.75], [2.66, 9.1, 42.86], [-2.23, 12.13, 42.86], [1.44, 6.69, 40.75], [-1.01, 2.76, 40.75], [-1.01, 9.03, 40.75], [-3.47, 4.35, 40.75], [-4.7, 14.54, 38.6], [0.21, 10.62, 38.6], [2.67, 9.03, 38.6], [-2.24, 12.2, 38.6], [1.44, 6.69, 36.44], [-1.01, 2.76, 36.44], [-1.01, 9.03, 36.44], [-3.47, 4.35, 36.44], [-4.71, 14.55, 34.32], [0.18, 10.6, 34.26], [2.61, 8.99, 34.37], [-2.27, 12.19, 34.21], [1.35, 6.65, 32.15], [-1.07, 2.68, 32.24], [-1.02, 9.01, 32.0], [-3.5, 4.24, 32.06], [-4.31, 14.51, 30.38], [0.36, 10.51, 29.88], [2.88, 8.75, 30.25], [-1.91, 12.34, 30.16], [-2.24, 6.69, 47.36], [-7.16, 10.61, 46.62], [-4.89, 9.18, 47.12], [0.41, 4.2, 47.12], [-5.93, 6.69, 45.05], [-3.47, 10.62, 45.11], [-8.45, 8.97, 44.88], [-5.86, 12.26, 44.88], [-2.24, 6.69, 42.8], [-7.16, 10.62, 42.75], [-4.71, 9.1, 42.86], [0.22, 4.28, 42.86], [-5.93, 6.69, 40.75], [-3.47, 10.62, 40.75], [-8.39, 9.03, 40.75], [-5.93, 12.2, 40.75], [-2.24, 6.69, 38.6], [-7.16, 10.62, 38.6], [-4.7, 9.03, 38.6], [0.21, 4.35, 38.6], [-5.93, 6.69, 36.44], [-3.47, 10.62, 36.44], [-8.39, 9.03, 36.44], [-5.93, 12.2, 36.44], [-2.22, 6.66, 34.2], [-7.13, 10.63, 34.37], [-4.64, 9.08, 34.26], [0.22, 4.33, 34.34], [-5.76, 6.78, 32.15], [-3.46, 10.61, 31.98], [-8.34, 9.06, 32.29], [-5.93, 12.24, 32.2], [-2.49, 6.73, 29.8], [-7.31, 10.71, 30.27], [-4.94, 9.2, 29.89], [-0.01, 4.36, 30.21]], "largest_force_eV_per_A": 0.063}, "run_times": ["structure search with the learned potential PET-MAD and D3 (216 atoms): 537 s on 16 vCPUs (AMD EPYC).", "r²SCAN+rVV10 potentials and edges of a bulk crystal in our DFT code, 2 runs (4 atoms): 5 to 8 s each on 16 vCPUs (AMD EPYC, Intel Xeon).", "HSE06 band edges of a bulk crystal in our DFT code (4 atoms): 8 s on 16 vCPUs (Intel Xeon).", "HSE06 band edges of a bulk crystal in our DFT code (4 atoms): 21 s on 16 vCPUs (AMD EPYC).", "r²SCAN+rVV10 relaxation of a slab in our DFT code, 3 runs (72 to 216 atoms): 155 to 3,682 s each on 16 vCPUs (Intel Xeon).", "r²SCAN+rVV10 single point of a slab in our DFT code, 3 runs (72 to 216 atoms): 26 to 677 s each on 16 vCPUs (AMD EPYC, Intel Xeon)."]}